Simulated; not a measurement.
{"property": "how strain changes a point defect's energies", "host": "germanium", "formula": "Ge", "defect": "N on a site of Ge", "symbol": "N_Ge", "method": "Plane-wave PAW DFT, in a supercell of 256 sites with one k-point away from Γ, Gaussian smearing of 0.01 eV and no symmetry, at 0 K and without vibrations, dispersion or spin–orbit coupling. Each charge starts from its own lowest site, structure and spin, which a search of many sites, rebonded shapes and random moves had found in r²SCAN and HSE06, without strain and with an older build. HSE06 relaxed the atoms to 0.005 eV/Å without strain, and to 0.01 at each strain of the series. DD-r²SCAN and r²SCAN each moved the atoms again, without strain. Each method has its own lattice and elastic constants, and its cutoff's middle is 510 eV in HSE06, 570 eV in DD-r²SCAN and 570 eV in r²SCAN. DD-r²SCAN is a dielectric-dependent global hybrid on r²SCAN, whose 5.8% of exact exchange is the inverse of r²SCAN's optical permittivity. Each relaxed cell was searched for lower electronic states, with an open shell's net spin held. A strained one starts from the unstrained structure and magnetic order, so another form may come lower under strain. Dipoles come from the stress less the perfect supercell's, averaged over the defect's own symmetry. Charged formation energies have Kumagai and Oba's correction, with r²SCAN's static permittivity and its slope in the strain. Their dipoles take the band edge's own slope, in place of the program's estimated offset.", "known_error": "Against measurements, and as a share of their mean size, HSE06 missed the volumes of 12 dopants in Si, Ge, GaAs and diamond by 20% on average, the pressure shifts of 16 levels in Si, Ge, GaAs and InP by 19%, and the traceless dipoles of 6 defects in Si and diamond by 26%, with every clear sign right. Most of those levels' shifts are largely the band's own. No other host was checked, and so no oxide or nitride.", "definitions": "Strain and stress are positive in tension. The conventional cell's a lies along x and its b in the plane of x and y, and tensors are listed as xx, yy, zz, yz, xz and xy. The elastic dipole is minus the formation energy's slope in the strain, with the atoms' chemical potentials fixed. The relaxation volume is that energy's slope in the pressure, where 1 Å³ is 6.24 meV/GPa. It's the crystal's change of volume at a fixed number of sites. An atom's listed neighbours are only its nearest, and may leave out bonds that are over about a tenth longer. A charged defect's values depend on where its electrons go, and have the Fermi level tied to the valence band's top unless they name the conduction band. Where a strain splits either edge, dipoles and slopes take its mean, while the series takes the highest valence state and the lowest conduction one. Germanium's gap and conduction edge are taken at L, as in the real crystal, though a method can put Γ lower. Under biaxial strain the crystal is a film on the named plane with a free face, and under uniaxial stress a bar along the named direction with free sides, both by linear elasticity. Slopes are for the printed orientation under each equivalent plane or direction. The series takes at each sign the one that lowers the energy most, as if the defect could turn. Each charge is oriented and turned by itself, so the difference of two charges' printed slopes needn't be a level's.", "notes": ["In this host relaxation volumes, and the slopes that follow from them, depend on the supercell's size. In r²SCAN a larger supercell changed 9 of 13 tested states' relaxation volumes in this host by 12 to 36%."], "host_crystal": {"space_group": "Fd-3m", "a_b_c_Å": {"HSE06": [5.686, 5.686, 5.686], "DD-r²SCAN": [5.667, 5.667, 5.667], "r²SCAN": [5.676, 5.676, 5.676]}, "volume_per_atom_Å3": {"HSE06": 22.98, "DD-r²SCAN": 22.75, "r²SCAN": 22.86}, "bulk_modulus_GPa": {"HSE06": 72, "DD-r²SCAN": 74, "r²SCAN": 72}, "elastic_constants_in_HSE06_GPa": {"C11": 128, "C12": 44, "C44": 68}, "band_gap_eV": {"HSE06": 0.74, "DD-r²SCAN": 0.67, "r²SCAN": 0.43}, "gap_under_pressure_meV_per_GPa": {"HSE06": 51.2, "DD-r²SCAN": 48.4, "r²SCAN": 46.5}, "dipole_to_add_per_unit_charge_for_the_conduction_band_in_HSE06_eV": [3.7, 3.7, 3.7, 0.0, 0.0, 0.0]}, "states": [{"charge": 1, "net_spin_μB": 0, "structure_in_HSE06": {"point_group_within_0.04_Å": "-43m", "in_words": "One N has 4 Ge at 2.12 Å, and lies on a site of Ge, which in the perfect crystal has 4 neighbours at a mean 2.46 Å. The host's other largest moves are Ge by 0.34 Å, Ge by 0.34 Å, Ge by 0.34 Å and Ge by 0.34 Å.", "nearest_atoms_Å": ["N 0.00 0.00 0.00", "Ge 1.23 -1.23 -1.23", "Ge -1.23 1.23 -1.23", "Ge -1.23 -1.23 1.23", "Ge 1.23 1.23 1.23"]}, "Bader_charges_and_volumes_in_HSE06": "N -1.42 e and 15.6 Å³", "elastic_dipole_eV": {"HSE06": [-11.4, -11.4, -11.4, 0.0, 0.0, 0.0], "DD-r²SCAN": [-10.9, -10.9, -10.9, 0.0, 0.0, 0.0], "r²SCAN": [-10.5, -10.5, -10.5, 0.0, 0.0, 0.0]}, "relaxation_volume_Å3": {"HSE06": -25.4, "DD-r²SCAN": -23.8, "r²SCAN": -23.5}, "relaxation_volume_with_the_Fermi_level_at_the_conduction_band_Å3": {"HSE06": -17.2, "DD-r²SCAN": -16.0, "r²SCAN": -16.0}, "slopes_of_the_formation_energy": {"meV_per_%_of_biaxial_strain": {"(0 0 1), (0 1 0), (1 0 0)": {"HSE06": 149, "DD-r²SCAN": 143, "r²SCAN": 137}}, "meV_per_%_of_strain_under_uniaxial_stress": {"[1 1 0], [1 -1 0], [1 0 -1], [0 1 1], [1 0 1], [0 1 -1]": {"HSE06": 73, "DD-r²SCAN": 70, "r²SCAN": 67}}}}, {"charge": 0, "net_spin_μB": 1, "structure_in_HSE06": {"point_group_within_0.04_Å": "-43m", "in_words": "One N has 4 Ge at 2.13 Å, and lies on a site of Ge, which in the perfect crystal has 4 neighbours at a mean 2.46 Å. The host's other largest moves are Ge by 0.33 Å, Ge by 0.33 Å, Ge by 0.33 Å and Ge by 0.33 Å.", "nearest_atoms_Å": ["N 0.00 0.00 0.00", "Ge 1.23 -1.23 -1.23", "Ge -1.23 1.23 -1.23", "Ge -1.23 -1.23 1.23", "Ge 1.23 1.23 1.23"]}, "Bader_charges_and_volumes_in_HSE06": "N -1.37 e and 15.4 Å³", "elastic_dipole_eV": {"HSE06": [-10.5, -10.5, -10.5, 0.0, 0.0, 0.0], "DD-r²SCAN": [-10.1, -10.1, -10.1, 0.0, 0.0, 0.0], "r²SCAN": [-9.7, -9.7, -9.7, 0.0, 0.0, 0.0]}, "relaxation_volume_Å3": {"HSE06": -23.4, "DD-r²SCAN": -22.0, "r²SCAN": -21.7}, "slopes_of_the_formation_energy": {"meV_per_%_of_biaxial_strain": {"(0 0 1), (0 1 0), (1 0 0)": {"HSE06": 137, "DD-r²SCAN": 132, "r²SCAN": 127}}, "meV_per_%_of_strain_under_uniaxial_stress": {"[1 1 0], [1 -1 0], [1 0 -1], [0 1 1], [1 0 1], [0 1 -1]": {"HSE06": 67, "DD-r²SCAN": 64, "r²SCAN": 62}}}}, {"charge": -1, "net_spin_μB": 0, "structure_in_HSE06": {"point_group_within_0.04_Å": "3m", "in_words": "One N has 3 Ge at 1.94 Å, and lies 0.88 Å from a site of Ge, which in the perfect crystal has 4 neighbours at a mean 2.46 Å. The host's other largest moves are Ge by 0.39 Å, Ge by 0.39 Å and Ge by 0.39 Å.", "nearest_atoms_Å": ["N 0.00 0.00 0.00", "Ge -0.80 0.80 -1.57", "Ge -0.80 -1.57 0.80", "Ge 1.57 0.80 0.80"]}, "Bader_charges_and_volumes_in_HSE06": "N -1.53 e and 15.4 Å³", "elastic_dipole_eV": {"HSE06": [-9.0, -9.0, -9.0, 6.5, -6.5, -6.5], "DD-r²SCAN": [-8.7, -8.7, -8.7, 6.4, -6.4, -6.4], "r²SCAN": [-8.3, -8.3, -8.3, 6.2, -6.2, -6.2]}, "relaxation_volume_Å3": {"HSE06": -20.0, "DD-r²SCAN": -18.8, "r²SCAN": -18.6}, "relaxation_volume_with_the_Fermi_level_at_the_conduction_band_Å3": {"HSE06": -28.2, "DD-r²SCAN": -26.6, "r²SCAN": -26.0}, "slopes_of_the_formation_energy": {"meV_per_%_of_biaxial_strain": {"(0 0 1), (0 1 0), (1 0 0)": {"HSE06": 117, "DD-r²SCAN": 113, "r²SCAN": 108}}, "meV_per_%_of_strain_under_uniaxial_stress": {"[1 1 0], [1 0 1], [0 1 -1]": {"HSE06": 124, "DD-r²SCAN": 121, "r²SCAN": 116}, "[1 -1 0], [1 0 -1], [0 1 1]": {"HSE06": -9, "DD-r²SCAN": -11, "r²SCAN": -10}}}}], "levels": [{"transition": "(+1/0)", "notes": ["In r²SCAN it lies outside the gap."], "above_the_valence_band_eV": {"HSE06": 0.24, "DD-r²SCAN": 0.13, "r²SCAN": -0.02}, "growth_of_its_distance_from_the_valence_band_meV_per_GPa": {"HSE06": 13, "DD-r²SCAN": 11, "r²SCAN": 11}, "growth_of_its_distance_from_the_conduction_band_meV_per_GPa": {"HSE06": 39, "DD-r²SCAN": 37, "r²SCAN": 35}}, {"transition": "(0/-1)", "above_the_valence_band_eV": {"HSE06": 0.38, "DD-r²SCAN": 0.34, "r²SCAN": 0.25}, "growth_of_its_distance_from_the_valence_band_meV_per_GPa": {"HSE06": 21, "DD-r²SCAN": 20, "r²SCAN": 19}, "growth_of_its_distance_from_the_conduction_band_meV_per_GPa": {"HSE06": 30, "DD-r²SCAN": 29, "r²SCAN": 27}}], "agreement_of_the_methods": "Each of the defect's volumes and slopes has 3 methods. Of the 16 that aren't close to zero, they agree on every sign, and their range is a median 8% of the largest size. They agree on the order of the charges' volumes.", "series_in_HSE06": {"hydrostatic_pressure": {"volume_change_%": [-1.5, 0.0, 1.5], "pressure_GPa": [1.12, 0.0, -1.04], "band_gap_eV": [0.796, 0.74, 0.686], "charge_+1": {"change_in_formation_energy_meV": [-176, 0, 167], "the_same_at_the_conduction_band_meV": [-120, 0, 113], "mean_distance_from_N_to_its_4_nearest_Ge_Å": [2.113, 2.124, 2.136]}, "charge_0": {"change_in_formation_energy_meV": [-163, 0, 153], "mean_distance_from_N_to_its_4_nearest_Ge_Å": [2.116, 2.128, 2.139]}, "charge_-1": {"change_in_formation_energy_meV": [-142, 0, 130], "mean_distance_from_N_to_its_3_nearest_Ge_Å": [1.929, 1.935, 1.941]}, "(+1/0)_above_the_valence_band_eV": [0.249, 0.237, 0.223], "(0/-1)_above_the_valence_band_eV": [0.405, 0.384, 0.361]}, "biaxial_strain_on_(0 0 1)_unless_another_is_named": {"strain_%": [-2.0, -1.0, 0.0, 1.0, 2.0], "stress_GPa": [-3.05, -1.47, 0.0, 1.36, 2.62], "volume_change_per_unit_strain": 1.3, "band_gap_eV": [0.714, 0.735, 0.74, 0.598, 0.45], "rise_of_the_valence_top_beyond_its_mean_slope_meV": [102, 49, 0, 90, 178], "what_spin–orbit_coupling_would_add_to_that_rise_meV": [1, 1, 0, -35, -53], "charge_+1": {"change_in_formation_energy_meV": [-225, -108, 0, 232, 449], "the_same_at_the_conduction_band_meV": [-251, -113, 0, 90, 158], "mean_distance_from_N_to_its_4_nearest_Ge_Å": [2.104, 2.114, 2.124, 2.135, 2.145]}, "charge_0": {"change_in_formation_energy_meV": [-313, -147, 0, 129, 241], "mean_distance_from_N_to_its_4_nearest_Ge_Å": [2.107, 2.117, 2.128, 2.138, 2.148]}, "charge_-1": {"change_in_formation_energy_meV": [-395, -180, 0, 15, 10], "mean_distance_from_N_to_its_3_nearest_Ge_Å": [1.924, 1.93, 1.935, 1.94, 1.946]}, "(+1/0)_above_the_valence_band_eV": [0.148, 0.197, 0.237, 0.133, 0.029], "(0/-1)_above_the_valence_band_eV": [0.302, 0.351, 0.384, 0.271, 0.154]}, "uniaxial_stress_along_[1 1 0]_unless_another_is_named": {"strain_%": [-1.0, 0.0, 1.0], "stress_GPa": [-1.42, 0.0, 1.35], "volume_change_per_unit_strain": 0.64, "band_gap_eV": [0.639, 0.74, 0.615], "rise_of_the_valence_top_beyond_its_mean_slope_meV": [68, 0, 43], "what_spin–orbit_coupling_would_add_to_that_rise_meV": [-26, 0, -11], "charge_+1": {"change_in_formation_energy_meV": [-8, 0, 113], "the_same_at_the_conduction_band_meV": [-109, 0, -12], "mean_distance_from_N_to_its_4_nearest_Ge_Å": [2.119, 2.124, 2.129]}, "charge_0": {"change_in_formation_energy_meV": [-74, 0, 60], "mean_distance_from_N_to_its_4_nearest_Ge_Å": [2.123, 2.128, 2.133]}, "charge_-1": {"direction": ["[1 1 0]", null, "[1 -1 0]"], "change_in_formation_energy_meV": [-196, 0, -60], "mean_distance_from_N_to_its_3_nearest_Ge_Å": [1.931, 1.935, 1.936]}, "(+1/0)_above_the_valence_band_eV": [0.171, 0.237, 0.183], "(0/-1)_above_the_valence_band_eV": [0.262, 0.384, 0.264]}}, "run_times": ["HSE06 relaxation and search for lower states of the perfect supercell, in the DFT code (256 atoms): 115 s on one H200.", "HSE06 relaxation and search for lower states, in the DFT code, 3 runs (256 atoms): 116 to 149 s each on one H200.", "HSE06 relaxations and searches for lower states under strain of the perfect supercell, in the DFT code (256 atoms): 223 s on one H100.", "HSE06 relaxations and searches for lower states under strain of the perfect supercell, in the DFT code, 3 runs (256 atoms): 217 to 415 s each on one H200.", "HSE06 relaxations and searches for lower states under strain, in the DFT code, 2 runs (256 atoms): 901 to 957 s each on one H200.", "HSE06 relaxations and searches for lower states under strain, in the DFT code (256 atoms): 961 s on one H100.", "DD-r²SCAN relaxation and search for lower states of the perfect supercell, in the DFT code (256 atoms): 132 s on one H200.", "DD-r²SCAN relaxation and search for lower states, in the DFT code, 2 runs (256 atoms): 140 to 144 s each on one H200.", "DD-r²SCAN relaxation and search for lower states, in the DFT code (256 atoms): 172 s on one H100.", "r²SCAN relaxation and search for lower states of the perfect supercell, in the DFT code (256 atoms): 295 s on 32 vCPUs (AMD EPYC).", "r²SCAN relaxation and search for lower states, in the DFT code, 3 runs (256 atoms): 365 to 853 s each on 32 vCPUs (AMD EPYC)."]}